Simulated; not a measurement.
{"property": "nucleation of a metal on a surface: a small cluster, flat against heaped", "metal": "Au", "atoms": 3, "substrate": "bare wurtzite ZnO(10-10)", "series": ["Au clusters on bare wurtzite ZnO(10-10), by the number of atoms", "Clusters of 3 atoms on bare wurtzite ZnO(10-10), by the metal", "Clusters of 3 Au atoms, by the substrate"], "slab": "The slab was cut from the bulk crystal, with 4 bilayers, of which the lowest 2 are held. Its back is bare and relaxed. Its cell has 128 atoms.", "method": "Plane-wave PAW DFT, with a dipole correction, a 2×2 k-mesh shifted off Γ and 0.03 eV of Gaussian smearing, from which the energies are extrapolated to none. r²SCAN+rVV10 (cutoff 570 eV) chose the structures. PBEsol (510 eV) and rev-vdW-DF2 (510 eV) relaxed those again wherever they give a value, with no wider search. All are on r²SCAN+rVV10's lattice. In the DFT code each final energy had a search for lower electronic states with collinear spins, which doesn't try every magnetic order. There is no spin–orbit, zero-point or thermal term, and no vibrations were calculated. The free atom is in each method's lowest state, which needn't be the real atom's.", "search": "The learned potentials PET-MAD-S v1.6.0 and PET-OMat-S v1.0.0 (with D3) and a third one relaxed 370 random, grown and altered starts, and any that split or came within 4.3 Å of its periodic image was dropped. r²SCAN+rVV10 at 450 eV on a 1×1 k-mesh shifted off Γ began to relax 16 of their low structures, and went on with 7, of which 4 had the full settings. A potential also chose some of the relaxations' steps, but every structure here ends on DFT's own forces (at most 0.06 eV/Å, or 0.08 in the other relaxed methods).", "definitions": "A cluster is heaped if an atom sits on top of others, or stands over 1.2 Å above one and clearly further from the slab, so an upright one counts. Any other is called flat, and can be tilted, puckered or even three-dimensional. Either may be a saddle. One under which a bond of the slab has parted counts apart, as reacted. Reactions, alloying and defects weren't searched for. But for their difference, the energies are of the lower of flat and heaped, and a positive binding is a gain.", "known_errors": "This method missed our own marks against measurements. In r²SCAN+rVV10, dimers' binding on metals had a median error of 47% (0.09 eV; always guessing the measured median gives 34%), too strong in 6 of 14, with the right sign in 10 of 11 changes over 0.1 eV. Lone atoms' binding, nearly all on metals, had a median error of 26% (0.53 eV; always guessing the measured median gives 15%), too strong in 21 of 26, with the right sign in 48 of 62 changes over 0.1 eV. Whether the flat cluster of six is the lower gave the observed wetting in 50 of 59 pairs, and wrongly said 'wets' in 9 and 'does not wet' in 0, while guessing that metals alone are wetted gets 50. No nitride, silica or passivated face was among these. A search of twice the effort from another seed, on 25 random pairs of this sort, ended over 0.1 eV lower for 8 of 129 structures and as much higher for 1 (by at most 1.2 eV, or 11% of that one's binding against free atoms). It found 6 forms that the first hadn't, and missed 3. With a denser mesh (and a metal one layer thicker) or a wider sheet, the binding per atom of 12 clusters of four against free atoms moved by at most 0.09 eV (2%). Heaped less flat moved by at most 0.11 eV (10% of its mean size), but for one case whose new search missed the lowest heap, by 2.0 eV.", "note": "Its flat form's atoms differ in height by 1.0 Å, so that form isn't a level layer.", "energies_eV": {"heaped less flat, for the whole cluster (positive if flat is lower)": {"r²SCAN+rVV10": 0.27, "PBEsol": 0.05, "rev-vdW-DF2": 0.15}, "binding per atom, against lone adatoms": {"r²SCAN+rVV10": 0.76, "PBEsol": 0.83, "rev-vdW-DF2": 0.73}, "binding of the last atom, against a lone adatom": {"r²SCAN+rVV10": 0.52, "PBEsol": 0.52, "rev-vdW-DF2": 0.45}, "energy per atom over the bulk metal": {"r²SCAN+rVV10": 1.29, "PBEsol": 1.37, "rev-vdW-DF2": 1.16}, "binding per atom, against free atoms": {"r²SCAN+rVV10": 2.53, "PBEsol": 2.36, "rev-vdW-DF2": 2.21}}, "agreement_on_the_sign": {"heaped less flat, for the whole cluster (positive if flat is lower)": "too close to tell, as a value is within 0.05 eV of zero", "binding per atom, against lone adatoms": "all 3 methods agree"}, "structures_in_r²SCAN+rVV10": {"surface_cell_ang": [[12.9, 0.0], [0.0, 10.39]], "flat": {"shape": "planar", "raised_atoms": 0, "distances_between_neighbours_ang": [2.55, 2.78], "each_atom's_nearest_in_the_slab_ang": ["O 2.18", "O 2.13", "Zn 2.59"], "heights_over_the_clean_slab's_highest_atom_but_H_ang": [1.66, 1.61, 2.6], "largest_move_of_a_slab_atom_but_H_ang": 0.49, "bader_charge_e": -0.13, "atoms'_Hirshfeld_moments_muB": [0.6, 0.0, 0.0], "moment_of_the_cell_muB": 1.0, "highest_filled_and_lowest_empty_level_on_the_mesh_from_the_vacuum_eV": [-5.77, -4.49], "binding_within_the_cluster_lifted_off_and_frozen_eV": 3.73, "binding_of_that_frozen_cluster_to_the_slab_eV": 3.85, "distance_to_its_periodic_image_ang": 5.4, "atoms_from_its_middle_ang": ["Au 0.00 2.53 -0.30", "Au 0.00 -2.44 -0.35", "Au 0.00 -0.09 0.65"], "nearest_slab_atoms_ang": ["O 0.00 -3.91 -1.89", "O 0.00 1.46 -2.19", "Zn 0.00 -0.46 -1.92", "Zn 0.00 4.56 -1.90", "Zn 1.60 -3.15 -2.79", "Zn -1.60 -3.15 -2.79", "Zn 1.70 2.08 -2.90", "Zn -1.70 2.08 -2.90", "O 1.56 -1.17 -2.92", "O -1.57 -1.17 -2.92"]}, "heaped": {"shape": "planar", "raised_atoms": 1, "distances_between_neighbours_ang": [2.54, 2.68, 2.75], "each_atom's_nearest_in_the_slab_ang": ["Zn 3.56", "O 2.08", "Zn 2.55, Zn 2.71"], "heights_over_the_clean_slab's_highest_atom_but_H_ang": [3.48, 1.62, 2.08], "largest_move_of_a_slab_atom_but_H_ang": 0.35, "bader_charge_e": -0.03, "atoms'_Hirshfeld_moments_muB": [0.2, 0.1, 0.3], "moment_of_the_cell_muB": 1.0, "highest_filled_and_lowest_empty_level_on_the_mesh_from_the_vacuum_eV": [-5.11, -4.51], "binding_within_the_cluster_lifted_off_and_frozen_eV": 3.98, "binding_of_that_frozen_cluster_to_the_slab_eV": 3.33, "distance_to_its_periodic_image_ang": 8.6, "atoms_from_its_middle_ang": ["Au -0.89 0.44 1.09", "Au -0.47 -1.23 -0.77", "Au 1.36 0.78 -0.32"], "nearest_slab_atoms_ang": ["O -0.43 -2.49 -2.43", "Zn 2.74 0.88 -2.46", "Zn -0.36 0.89 -2.40", "Zn -2.10 -1.78 -3.28", "Zn 1.25 -1.79 -3.29", "O 1.17 0.14 -3.42", "O 2.79 2.76 -2.43", "O -1.99 0.17 -3.32"]}}, "lone_adatom": {"binding_against_the_free_atom_eV": {"r²SCAN+rVV10": 1.76, "PBEsol": 1.53, "rev-vdW-DF2": 1.47}, "in_r²SCAN+rVV10": {"each_atom's_nearest_in_the_slab_ang": ["O 2.19"], "heights_over_the_clean_slab's_highest_atom_but_H_ang": [1.65], "largest_move_of_a_slab_atom_but_H_ang": 0.37, "bader_charge_e": -0.04, "atoms'_Hirshfeld_moments_muB": [0.6], "moment_of_the_cell_muB": 1.0, "highest_filled_and_lowest_empty_level_on_the_mesh_from_the_vacuum_eV": [-5.7, -4.54]}}, "free_atom's_unpaired_electrons": {"r²SCAN+rVV10": 1.0, "PBEsol": 1.0, "rev-vdW-DF2": 1.0, "HSE06+D3(BJ)": 1.0}, "bulk_metal_cohesive_energy_eV": {"r²SCAN+rVV10": 3.82, "PBEsol": 3.73, "rev-vdW-DF2": 3.37}, "clean_slab_in_r²SCAN+rVV10": {"band_edges_from_the_vacuum_on_a_2x2_mesh_through_Gamma_eV": [-5.91, -4.65]}, "other_runs": "Those of the lone adatom, the clean slab and the other references are in this pair's record of two atoms, and each smaller cluster's in its own.", "run_times": ["relaxations with a learned potential, and not DFT, 4 runs (131 atoms): 1 to 9 s each on one shared H100.", "search for a cluster's structures on the learned potential PET-MAD-S v1.6.0 (131 atoms): 532 s on 8 vCPUs (AMD EPYC).", "search for a cluster's structures on the learned potential PET-OMat-S v1.0.0 (131 atoms): 486 s on 8 vCPUs (AMD EPYC).", "r²SCAN+rVV10 points of a first look at a cluster, in the DFT code, 5 runs (131 atoms): 236 to 580 s each on 8 vCPUs (Intel Xeon).", "r²SCAN+rVV10 points of a first look at a cluster (first steps chosen on PET-MAD-S v1.6.0, corrected to them), in the DFT code, 5 runs (131 atoms): 272 to 628 s each on 8 vCPUs (AMD EPYC 9755, Intel Xeon).", "r²SCAN+rVV10 points of a first look at a cluster (first steps chosen on PET-OMat-S v1.0.0, corrected to them), in the DFT code, 6 runs (131 atoms): 204 to 686 s each on 8 vCPUs (AMD EPYC, AMD EPYC 9755, Intel Xeon).", "r²SCAN+rVV10 points that relax a cluster, in the DFT code, 4 runs (131 atoms): 87 to 656 s each on 8 vCPUs (AMD EPYC 9755, Intel Xeon).", "r²SCAN+rVV10 points that relax a cluster (first steps chosen on PET-OMat-S v1.0.0, corrected to them), in the DFT code, 2 runs (131 atoms): 174 to 762 s each on 8 vCPUs (Intel Xeon).", "r²SCAN+rVV10 points that relax a cluster (first steps chosen on PET-MAD-S v1.6.0, corrected to them), in the DFT code (131 atoms): 255 s on 8 vCPUs (AMD EPYC 9755).", "r²SCAN+rVV10 points that relax a cluster, with the search for lower states, in the DFT code, 3 runs (131 atoms): 294 to 3,108 s each on 16 vCPUs (AMD EPYC, Intel Xeon).", "r²SCAN+rVV10 points that relax a cluster, with the search for lower states (first steps chosen on PET-OMat-S v1.0.0, corrected to them), in the DFT code (131 atoms): 1,159 s on 16 vCPUs (Intel Xeon).", "PBEsol points that relax a cluster, with the search for lower states, in the DFT code, 2 runs (131 atoms): 534 to 861 s each on 16 vCPUs (Intel Xeon).", "rev-vdW-DF2 points that relax a cluster, with the search for lower states, in the DFT code, 2 runs (131 atoms): 397 to 422 s each on 16 vCPUs (AMD EPYC, Intel Xeon 6975P-C).", "r²SCAN+rVV10 single points of a cluster lifted off its slab, with the search for lower states, in the DFT code, 2 runs (3 atoms): 62 to 181 s each on 8 vCPUs (AMD EPYC 9755, Intel Xeon)."]}